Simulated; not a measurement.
{"formula": "Ta2PdTe5", "space_group": "Cmcm", "property": "plasma frequency and Fermi velocity", "method": {"name": "r²SCAN+rVV10", "program": "The DFT code and BoltzTraP2 26.3.1", "known_error": "In our tests on 28 metals, its plasma frequencies missed the measured ones by 13% in the median and were mostly too high, most of all in the magnets Fe and FeSn, at 1.7 and 2.6 times the measured."}, "notes": ["BoltzTraP2 interpolated the bands from 1605 irreducible k-points. The sums over the Fermi surface are at 300 K, without spin–orbit coupling. The plasma frequency is Drude's, unscreened. All electrons are taken to have one mean free path λ, which isn't calculated. Correlations that make electrons heavier are left out."], "caution": "Some of these results are doubtful; see the notes after them.", "values": {"plasma_frequency_eV": 0.86, "rms_fermi_velocity_1e5_m_per_s": 2.57, "resistivity_times_mean_free_path_1e-16_ohm_m2": 192, "lowest_plasma_frequency_eV": 0.51, "highest_plasma_frequency_eV": 1.29, "resistivity_times_mean_free_path_along_best_axis_1e-16_ohm_m2": 97.0, "resistivity_times_mean_free_path_along_worst_axis_1e-16_ohm_m2": 407}, "structure": {"cell": {"a": 3.714, "b": 14.158, "c": 16.82}, "sites": [["Pd", "4c", 0, 0.1875, 0.25], ["Ta", "8f", 0, 0.2899, 0.6146], ["Te", "4c", 0, 0.8235, 0.25], ["Te", "8f", 0, 0.067, 0.1296], ["Te", "8f", 0, 0.3423, 0.0508]], "relaxed_in": "r²SCAN+rVV10", "starting_structure": "a guess, made by putting other elements into another crystal's structure, and relaxing or resizing it with learned potentials"}, "ground_state": {"method": "r²SCAN+rVV10", "program": "dft", "energy_above_hull_meV_per_atom": 5, "magnetic_order": "none"}, "notes_on_the_results": {"notes": ["The plasma frequency is 1.29 eV along a, 0.54 along c and 0.51 along b, with a root mean square of 0.86. On their own k-mesh, these sums have 0.12 states per eV and atom at the Fermi level.", "The resistivity times λ is 97.0 × 10⁻¹⁶ Ω m² along a, 347 along c and 407 along b, with a harmonic mean of 192.", "In this method it has few carriers, whose number rests on a slight overlap of the bands, so these figures are only rough.", "The remaining notes are on the crystal's structure and ground state.", "The ground state's bands, in r²SCAN+rVV10, touch or overlap only slightly, and that functional can close a real gap.", "Spin–orbit coupling takes the ground state's density of states at the Fermi level from 0.13 to 0.16 per eV per atom."]}, "run_times": {"this_property": ["r²SCAN+rVV10 single point with band energies, 10 runs (16 atoms, 225 k-points): from 23 s (bands at 48 k-points) to 90 s (bands at 802 k-points) on 16 vCPUs (AMD EPYC), summing to 9.6 min.", "BoltzTraP2, band interpolation and Boltzmann transport, 5 runs (16 atoms, 10 bands): from 2 s (48 irreducible k-points) to 19 s (1,605 irreducible k-points) on 4 vCPUs (AMD EPYC), summing to 31 s.", "Together these used 2.6 vCPU-hours."]}}